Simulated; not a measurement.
{"formula": "BaSb2O4", "space_group": "C2/m", "property": "effective masses", "method": {"name": "r²SCAN+rVV10 without spin–orbit coupling or phonons, as the bare bands' conductivity masses, averaged over each edge's carriers at 300 K", "program": "The DFT code and BoltzTraP2 26.3.1", "known_error": "In our tests against HSE06 with spin–orbit coupling, r²SCAN's mean masses were 8% off for the electrons of 12 semiconductors and 13% off for the holes of nine, which were mostly too light."}, "notes": ["The layers lie in the bc plane.", "A carrier's mass is the harmonic mean over directions.", "The distance to the next band is the least at one k-point, among the states within 0.1 eV of the edge.", "Coordinates of k are in the reciprocal axes of the conventional cell.", "The remaining notes are on the crystal's structure and ground state.", "The gap in r²SCAN+rVV10 is typically 20 to 30% too narrow, by our tests."], "values": {"electron_mass_mₑ": 1.4, "electron_masses_by_direction_mₑ": {"at 8° from c": 0.67, "along b": 2.8, "at 8° from the normal to the bc plane": 3.8}, "electron_mass_within_layers_mₑ": 1.1, "electron_density_of_states_mass_mₑ": 1.8, "effective_density_of_conduction_states_at_300_K_per_cm3": 5.8e+19, "conduction_bottom_at": "zone-boundary point k = (1, 0, −0.5)", "distance_to_the_next_conduction_band_eV": 0.37, "hole_mass_mₑ": 1.6, "hole_masses_by_direction_mₑ": {"along b": 0.6, "at 8° from a": 4.8, "at 8° from the normal to the ab plane": 21}, "hole_mass_within_layers_mₑ": 1.2, "hole_density_of_states_mass_mₑ": 5.6, "effective_density_of_valence_states_at_300_K_per_cm3": 3.3e+20, "valence_top_at": "near k = (1, 0.33, 0)", "distance_to_the_next_valence_band_eV": 0.06}, "structure": {"cell": {"a": 19.616, "b": 4.231, "c": 7, "beta": 95.86}, "sites": [["Ba", "4i", 0.2485, 0, 0.2486], ["Sb", "4i", 0.0901, 0, 0.7978], ["Sb", "4i", 0.4104, 0, 0.5788], ["O", "4i", 0.0959, 0, 0.5105], ["O", "4i", 0.185, 0, 0.8947], ["O", "4i", 0.3153, 0, 0.6173], ["O", "4i", 0.398, 0, 0.2879]], "relaxed_in": "r²SCAN+rVV10", "starting_structure": "a guess, made by putting other elements into another crystal's structure, and relaxing or resizing it with learned potentials"}, "ground_state": {"method": "r²SCAN+rVV10", "program": "dft", "energy_above_hull_meV_per_atom": 7, "magnetic_order": "none"}, "run_times": {"this_property": ["r²SCAN+rVV10 single point with band energies, 5 runs (14 atoms, 36 k-points): from 10 s (bands at 58 k-points) to 21 s (bands at 320 k-points) on 16 vCPUs (AMD EPYC), summing to 76 s.", "BoltzTraP2, band interpolation and Boltzmann transport (14 atoms, 5 bands, 571 irreducible k-points): 7 s on 4 vCPUs (AMD EPYC).", "Together these used 21 vCPU-minutes."]}}